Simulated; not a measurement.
{"series": "Adsorption of the hydrogen halides on hydroxylated monoclinic HfO₂(-111), with 2.3 terminal OH and 2.3 bridging OH per nm², beyond DFT", "what_changes": "the halogen", "about": "These values are gathered from the members' own records, and the series may have further members that aren't given here. A pair of members is compared in the methods that have both. The methods disagree on it if two put it in opposite orders, each by more than any stated margin, and it's otherwise too close to tell if one is within that margin. Signs are counted likewise. A percentage is null where the mean size is within the margin. Agreement between methods doesn't show that they're right.", "quantities": [{"quantity": "adsorption energy, in eV", "methods_and_checks": ["Plane-wave PAW DFT, with one adsorbate in a periodic slab's cell. A learned potential proposed the poses, r²SCAN+rVV10 relaxed the best, and the other functionals took its lowest structure, which they relaxed again on metals and left as it was elsewhere, so another form may be lower in them. Each value is for the lowest structure found in which the adsorbate stays whole, counted from the clean slab and the free adsorbate, and is negative for binding. A member that reacted in every start, or in effect in its lowest structure, is missing. Reactions weren't searched for and no barrier was calculated, so a member with no remark on a lower product may be only metastable too. Members can also differ in their cell, as each one's coverage shows, and unlike surfaces in their slab's thickness and in how fully they're ended. The methods beyond DFT are single points on r²SCAN+rVV10's structures. The RPA takes the whole slab and PBEsol's orbitals, and rSE adds renormalised single excitations. A CCSD(T)-corrected value is RPA+rSE's on the slab, or failing that r²SCAN+rVV10's, plus CCSD(T)'s difference from it on a capped cluster."], "members": [{"member": "HF", "note": "0.8 per nm²; F bonded to the surface's Hf at 2.30 Å, hydrogen-bonded; the search also met a lower product of a reaction, at -1.87 eV in r²SCAN+rVV10; in r²SCAN+rVV10 its class is unchecked against measurements; in RPA+rSE its class is unchecked against measurements", "RPA+rSE": -0.71, "RPA": -0.54, "r²SCAN+rVV10": -0.77, "rev-vdW-DF2": -0.61, "RPBE-D3": -0.44, "HSE06-D3": -0.64, "ωB97M-V": -0.69}, {"member": "HCl", "note": "0.8 per nm²; Cl bonded to the surface's Hf at 3.02 Å, hydrogen-bonded; the search also met a lower product of a reaction, at -1.68 eV in r²SCAN+rVV10; in r²SCAN+rVV10 its class is unchecked against measurements; in RPA+rSE its class is unchecked against measurements", "RPA+rSE": -0.59, "RPA": -0.45, "r²SCAN+rVV10": -0.61, "rev-vdW-DF2": -0.51, "RPBE-D3": -0.47, "HSE06-D3": -0.6, "ωB97M-V": -0.59}, {"member": "HBr", "note": "0.8 per nm²; Br bonded to the surface's Hf at 3.20 Å, hydrogen-bonded; the search also met a lower product of a reaction, at -1.86 eV in r²SCAN+rVV10; in r²SCAN+rVV10 its class is unchecked against measurements; in RPA+rSE its class is unchecked against measurements", "RPA+rSE": -0.57, "RPA": -0.42, "r²SCAN+rVV10": -0.62, "rev-vdW-DF2": -0.52, "RPBE-D3": -0.5, "HSE06-D3": -0.64, "ωB97M-V": -0.55}], "agreement": {"margin": 0.05, "all methods": {"on_each_member's_sign": {"agree": 3, "disagree": 0}, "on_each_pair's_order": {"agree": 0, "disagree": 1, "too_close_to_tell": 2}}, "RPA against RPA+rSE": {"on_each_member's_sign": {"agree": 3, "disagree": 0}, "on_each_pair's_order": {"agree": 2, "disagree": 0, "too_close_to_tell": 1}, "mean_difference": 0.153, "mean_absolute_difference_as_percent_of_the_mean_size": 24.6, "mean_absolute_difference_in_changes_between_members_as_percent_of_their_mean_size": 21.4}, "r²SCAN+rVV10 against RPA+rSE": {"on_each_member's_sign": {"agree": 3, "disagree": 0}, "on_each_pair's_order": {"agree": 2, "disagree": 0, "too_close_to_tell": 1}, "mean_difference": -0.0433, "mean_absolute_difference_as_percent_of_the_mean_size": 7.0, "mean_absolute_difference_in_changes_between_members_as_percent_of_their_mean_size": 28.6}, "rev-vdW-DF2 against RPA+rSE": {"on_each_member's_sign": {"agree": 3, "disagree": 0}, "on_each_pair's_order": {"agree": 2, "disagree": 0, "too_close_to_tell": 1}, "mean_difference": 0.0767, "mean_absolute_difference_as_percent_of_the_mean_size": 12.3, "mean_absolute_difference_in_changes_between_members_as_percent_of_their_mean_size": 35.7}, "RPBE-D3 against RPA+rSE": {"on_each_member's_sign": {"agree": 3, "disagree": 0}, "on_each_pair's_order": {"agree": 0, "disagree": 1, "too_close_to_tell": 2}, "mean_difference": 0.153, "mean_absolute_difference_as_percent_of_the_mean_size": 24.6, "mean_absolute_difference_in_changes_between_members_as_percent_of_their_mean_size": 142.9}, "HSE06-D3 against RPA+rSE": {"on_each_member's_sign": {"agree": 3, "disagree": 0}, "on_each_pair's_order": {"agree": 0, "disagree": 0, "too_close_to_tell": 3}, "mean_difference": -0.00333, "mean_absolute_difference_as_percent_of_the_mean_size": 8.0, "mean_absolute_difference_in_changes_between_members_as_percent_of_their_mean_size": 100.0}, "ωB97M-V against RPA+rSE": {"on_each_member's_sign": {"agree": 3, "disagree": 0}, "on_each_pair's_order": {"agree": 2, "disagree": 0, "too_close_to_tell": 1}, "mean_difference": 0.0133, "mean_absolute_difference_as_percent_of_the_mean_size": 2.1, "mean_absolute_difference_in_changes_between_members_as_percent_of_their_mean_size": 14.3}}}]}